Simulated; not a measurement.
{"formula": "MgP2", "space_group": "P4_32_12", "property": "Raman spectrum", "method": {"name": "harmonic modes at Γ, from force constants, Born charges and Raman tensors by perturbation theory in r²SCAN, with Placzek's formula for a powder's areas at 532 nm and 300 K, off resonance", "program": "The DFT code, with our own scripts for the modes, their symmetries and their areas", "known_error": "In our tests on 40 insulators, half of 110 measured Raman lines were met within 1.4%, and nine in ten within 7%; the line of largest area was the one that is measured strongest in 8 of 10 crystals (whose spectra we took from memory), and no efficiency was set against a measured one."}, "notes": ["Strongest means of largest area. Widths aren't calculated, and a narrow line may stand taller.", "Only a few kinds of bond are examined in naming a mode's motion, so it may also stretch others.", "Polar modes are given at their transverse frequencies, with only the Raman area that is scattered within about 15 cm⁻¹ of those. Their longitudinal and oblique waves scatter at other frequencies, and are left out of the lines, the total and the shares.", "Stability away from Γ wasn't calculated.", "The remaining notes are on the crystal's structure and ground state.", "The gap in r²SCAN is typically 20 to 30% too narrow, by our tests."], "caution": "Some of these results are doubtful; see the notes after them.", "structure": {"cell": {"a": 5.31, "c": 19.639}, "sites": [["Mg", "8b", 0.1256, 0.3535, 0.1991], ["P", "8b", 0.0191, 0.0225, 0.6272], ["P", "8b", 0.196, 0.7199, 0.436]], "relaxed_in": "r²SCAN", "starting_structure": "a guess, made by putting other elements into another crystal's structure, and relaxing or resizing it with learned potentials"}, "values": {"lines_allowed_by_symmetry": 44, "strongest_line_cm-1": 147, "strongest_line_percent_of_area": 18, "strongest_line_efficiency_1e-9_per_cm_per_sr": 450, "total_efficiency_1e-9_per_cm_per_sr": 2500, "lines": [{"frequency_cm-1": 51, "symmetry": "B1", "area_percent_of_strongest": "<1", "kinetic_energy_and_motion": "P 75%, Mg 25%"}, {"frequency_cm-1": 51, "symmetry": "A1", "area_percent_of_strongest": 74, "kinetic_energy_and_motion": "P 80%, Mg 20%"}, {"frequency_cm-1": 55, "symmetry": "B2", "area_percent_of_strongest": "<1", "kinetic_energy_and_motion": "P 73%, Mg 27%"}, {"frequency_cm-1": 77, "symmetry": "E", "area_percent_of_strongest": 17, "kinetic_energy_and_motion": "P 83%, Mg 17%"}, {"frequency_cm-1": 108, "symmetry": "A1", "area_percent_of_strongest": 4, "kinetic_energy_and_motion": "P 78%, Mg 22%"}, {"frequency_cm-1": 110, "symmetry": "E", "area_percent_of_strongest": "<1", "kinetic_energy_and_motion": "P 72%, Mg 28%"}, {"frequency_cm-1": 131, "symmetry": "E", "area_percent_of_strongest": 8, "kinetic_energy_and_motion": "P 76%, Mg 24%"}, {"frequency_cm-1": 135, "symmetry": "A1", "area_percent_of_strongest": 33, "kinetic_energy_and_motion": "Mg 55%, P 45%"}, {"frequency_cm-1": 144, "symmetry": "E", "area_percent_of_strongest": 3, "kinetic_energy_and_motion": "Mg 55%, P 45%"}, {"frequency_cm-1": 147, "symmetry": "B2", "area_percent_of_strongest": 100, "kinetic_energy_and_motion": "Mg 56%, P 44%"}, {"frequency_cm-1": 149, "symmetry": "B1", "area_percent_of_strongest": "<1", "kinetic_energy_and_motion": "P 79%, Mg 21%"}, {"frequency_cm-1": 155, "symmetry": "B2", "area_percent_of_strongest": 7, "kinetic_energy_and_motion": "P 64%, Mg 36%"}, {"frequency_cm-1": 155, "symmetry": "E", "area_percent_of_strongest": 4, "kinetic_energy_and_motion": "Mg 51%, P 49%"}, {"frequency_cm-1": 162, "symmetry": "B1", "area_percent_of_strongest": "<1", "kinetic_energy_and_motion": "Mg 60%, P 40%"}, {"frequency_cm-1": 171, "symmetry": "E", "area_percent_of_strongest": "<1", "kinetic_energy_and_motion": "Mg 59%, P 41%"}, {"frequency_cm-1": 172, "symmetry": "A1", "area_percent_of_strongest": 45, "kinetic_energy_and_motion": "Mg 59%, P 41%"}, {"frequency_cm-1": 189, "symmetry": "B2", "area_percent_of_strongest": "<1", "kinetic_energy_and_motion": "P 75%, Mg 25%"}, {"frequency_cm-1": 251, "symmetry": "B1", "area_percent_of_strongest": "<1", "kinetic_energy_and_motion": "P 51%, Mg 49%"}, {"frequency_cm-1": 275, "symmetry": "E", "area_percent_of_strongest": "<1", "kinetic_energy_and_motion": "Mg 56%, P 44%"}, {"frequency_cm-1": 283, "symmetry": "B2", "area_percent_of_strongest": 4, "kinetic_energy_and_motion": "Mg 72%, P 28%"}, {"frequency_cm-1": 286, "symmetry": "E", "area_percent_of_strongest": "<1", "kinetic_energy_and_motion": "P 59%, Mg 41%"}, {"frequency_cm-1": 299, "symmetry": "B1", "area_percent_of_strongest": "<1", "kinetic_energy_and_motion": "Mg 59%, P 41%"}, {"frequency_cm-1": 305, "symmetry": "A1", "area_percent_of_strongest": 25, "kinetic_energy_and_motion": "Mg 57%, P 43%"}, {"frequency_cm-1": 310, "symmetry": "E", "area_percent_of_strongest": 3, "kinetic_energy_and_motion": "Mg 58%, P 42%"}, {"frequency_cm-1": 311, "symmetry": "E", "area_percent_of_strongest": 4, "kinetic_energy_and_motion": "P 59%, Mg 41%"}, {"frequency_cm-1": 313, "symmetry": "B1", "area_percent_of_strongest": 4, "kinetic_energy_and_motion": "P 64%, Mg 36%"}, {"frequency_cm-1": 327, "symmetry": "A1", "area_percent_of_strongest": 16, "kinetic_energy_and_motion": "P 60%, Mg 40%"}, {"frequency_cm-1": 330, "symmetry": "E", "area_percent_of_strongest": "<1", "kinetic_energy_and_motion": "P 60%, Mg 40%"}, {"frequency_cm-1": 339, "symmetry": "B1", "area_percent_of_strongest": 3, "kinetic_energy_and_motion": "P 68%, Mg 32%"}, {"frequency_cm-1": 347, "symmetry": "B2", "area_percent_of_strongest": 19, "kinetic_energy_and_motion": "P 61%, Mg 39%"}, {"frequency_cm-1": 355, "symmetry": "B2", "area_percent_of_strongest": 3, "kinetic_energy_and_motion": "P 63%, Mg 37%"}, {"frequency_cm-1": 356, "symmetry": "E", "area_percent_of_strongest": "<1", "kinetic_energy_and_motion": "P 57%, Mg 43%"}, {"frequency_cm-1": 366, "symmetry": "E", "area_percent_of_strongest": 2, "kinetic_energy_and_motion": "P 62%, Mg 38%"}, {"frequency_cm-1": 372, "symmetry": "A1", "area_percent_of_strongest": 24, "kinetic_energy_and_motion": "P 59%, Mg 41%"}, {"frequency_cm-1": 415, "symmetry": "A1", "area_percent_of_strongest": 48, "kinetic_energy_and_motion": "P 94%; stretches P–P"}, {"frequency_cm-1": 423, "symmetry": "E", "area_percent_of_strongest": 2, "kinetic_energy_and_motion": "P 86%; stretches P–P"}, {"frequency_cm-1": 428, "symmetry": "B1", "area_percent_of_strongest": "<1", "kinetic_energy_and_motion": "P 84%, Mg 16%; stretches P–P"}, {"frequency_cm-1": 443, "symmetry": "E", "area_percent_of_strongest": 15, "kinetic_energy_and_motion": "P 95%; stretches P–P"}, {"frequency_cm-1": 445, "symmetry": "B2", "area_percent_of_strongest": 46, "kinetic_energy_and_motion": "P 94%; stretches P–P"}, {"frequency_cm-1": 460, "symmetry": "B2", "area_percent_of_strongest": 3, "kinetic_energy_and_motion": "P 99%; stretches P–P"}, {"frequency_cm-1": 462, "symmetry": "E", "area_percent_of_strongest": 1, "kinetic_energy_and_motion": "P 100%; stretches P–P"}, {"frequency_cm-1": 462, "symmetry": "A1", "area_percent_of_strongest": 17, "kinetic_energy_and_motion": "P 100%; stretches P–P"}, {"frequency_cm-1": 464, "symmetry": "B1", "area_percent_of_strongest": "<1", "kinetic_energy_and_motion": "P 97%; stretches P–P"}, {"frequency_cm-1": 464, "symmetry": "E", "area_percent_of_strongest": 4, "kinetic_energy_and_motion": "P 97%; stretches P–P"}], "optical_modes_by_where_symmetry_allows_them": {"Raman": "9A1 + 9B1 + 9B2", "infrared": "8A2", "Raman and infrared": "17E"}, "mean_electronic_permittivity": 6.88}, "ground_state": {"method": "r²SCAN", "program": "dft", "energy_above_hull_meV_per_atom": 60, "magnetic_order": "none"}, "notes_on_the_results": {"notes": ["The line at 51 cm⁻¹ is 74% as strong as the strongest, so the calculation's error could make them change places.", "In the vibration at 147 cm⁻¹, with the largest move of an atom taken as 0.1 Å, the first-order changes of length include −0.03 to +0.03 Å for Mg–P (2.55 to 2.60 Å long, and changing most at 2.60).", "For the three strongest lines, the sites with at least 15% of the kinetic energy are: Mg (56%) and P1 (29%) in the B2 line at 147 cm⁻¹; P2 (44%), P1 (36%) and Mg (20%) in the A1 line at 51 cm⁻¹; P2 (51%) and P1 (43%) in the A1 line at 415 cm⁻¹. An element's sites are numbered in the structure's order.", "With a least direct gap of only 1.72 eV in r²SCAN, the Raman strengths are rough, and in our test a gap of 1.2 eV gave ZnO the wrong strongest line. They grow fast as a gap narrows, so any error in the gap shows in them, and a laser of 2.33 eV that is near the real gap, or above it, gives other strengths, by resonance."]}, "run_times": {"this_property": ["r²SCAN DFPT Γ-point phonons, permittivity and Born charges with their ground state (24 atoms, 32 k-points, further k-points of its own for the field's response): 2.0 min on 16 vCPUs (AMD EPYC).", "r²SCAN DFPT Raman tensors and χ⁽²⁾ with their ground state (24 atoms, 18 k-points, 50-point k-mesh for the density and further k-points of its own for the field's response): 2.2 min on 16 vCPUs (AMD EPYC).", "Together these used 66 vCPU-minutes."]}}